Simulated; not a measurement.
{"material": "amorphous Si₉₅Ti₅ oxynitride with 23% N", "family": "silicate, aluminate and oxynitride glasses", "design": {"Al": 0, "Mg": 0, "Sr": 0, "La": 0, "Y": 0, "Sc": 0, "Ta": 0, "Ti": 5, "nitrogen": 23}, "nominal_atomic_percent": {"Si": 34.01, "Ti": 1.79, "O": 49.44, "N": 14.77}, "method": "One small cell of this glass, which a learned potential quenched from the melt. r²SCAN in the DFT code relaxed the atoms without spin, in a cell whose volume the potential had set, and HSE06 was run on the result. A gap lies between a cell's highest filled and lowest empty levels at Γ, so tail and defect states count. The formation energy is from the elements' crystals and O₂ and N₂ molecules, with no correction. The quench is many orders of magnitude faster than any real melt's, and the glass has no hydrogen or pores, so a deposited film may be denser or lighter. This composition may crystallise, unmix or lose nitrogen when it is really melted.", "check_against_measurements": "None of these values has been checked against measurements.", "atoms_in_the_cell": {"N": 12, "O": 40, "Si": 28, "Ti": 1}, "shows_crystalline_order": false, "formation_energy_ev_per_atom": -2.387, "r2scan_gap_ev": 2.985, "hse06_gap_ev": 4.208, "relaxation": {"converged": true, "steps": 14, "energy_change_ev": -0.275, "largest_force_left_ev_per_angstrom": 0.045}, "structure_from_the_learned_potential": {"cubic_cell_side_angstrom": 10.327, "positions_angstrom": {"N": [[3.612, 3.487, 6.165], [0.782, 4.117, 6.121], [5.809, 5.346, 6.579], [3.137, 0.898, 7.407], [3.418, 10.233, 4.656], [1.105, 3.244, 1.351], [6.82, 1.897, 1.216], [1.407, 7.093, 3.501], [9.484, 7.657, 2.629], [3.157, 5.639, 5.111], [1.17, 4.372, 9.095], [9.436, 7.952, 8.087]], "O": [[7.039, 6.169, 9.099], [3.311, 9.426, 2.325], [10.094, 8.878, 0.289], [8.954, 6.159, 6.052], [5.731, 2.053, 7.269], [8.276, 1.704, 6.163], [5.345, 4.406, 1.865], [3.427, 6.028, 2.385], [3.214, 5.789, 7.788], [9.934, 2.27, 3.761], [6.971, 7.851, 6.673], [0.684, 2.03, 7.919], [7.297, 10.252, 7.742], [5.163, 9.657, 6.543], [3.011, 8.45, 6.896], [3.984, 2.412, 1.03], [2.122, 1.295, 10.016], [5.84, 10.014, 2.949], [7.966, 2.062, 8.809], [0.953, 9.891, 8.479], [5.786, 8.475, 8.97], [1.989, 3.453, 3.853], [0.3, 5.804, 0.9], [8.326, 10.054, 1.999], [3.687, 3.264, 8.664], [9.045, 3.679, 0.179], [7.62, 8.002, 0.594], [8.419, 3.904, 4.96], [9.874, 8.45, 5.294], [9.183, 4.116, 7.558], [6.241, 3.614, 9.975], [1.68, 7.559, 9.08], [10.208, 4.836, 3.182], [2.114, 1.319, 2.457], [7.421, 1.557, 3.76], [5.334, 6.854, 0.704], [1.068, 6.806, 6.615], [3.477, 5.16, 0.049], [0.825, 9.789, 3.557], [4.334, 7.781, 4.023]], "Si": [[1.75, 0.935, 8.477], [2.311, 10.317, 3.302], [3.585, 9.903, 6.357], [9.456, 4.597, 5.979], [0.217, 6.283, 2.461], [6.469, 7.38, 9.999], [7.668, 2.808, 10.202], [2.378, 2.09, 1.067], [4.242, 5.102, 6.309], [5.489, 3.02, 1.007], [8.881, 8.65, 1.356], [0.226, 8.317, 3.83], [0.606, 3.352, 3.014], [7.279, 1.497, 7.452], [0.281, 8.537, 9.1], [2.286, 4.119, 5.272], [0.262, 4.283, 0.281], [4.461, 9.332, 3.503], [3.078, 6.705, 3.791], [4.114, 2.36, 7.341], [4.456, 5.633, 1.245], [2.258, 7.228, 7.606], [0.424, 3.599, 7.756], [9.888, 7.479, 6.599], [2.88, 4.613, 9.022], [6.297, 9.036, 7.502], [8.527, 2.293, 4.647], [7.082, 0.681, 2.435]], "Ti": [[7.225, 6.156, 7.262]]}}, "structure_relaxed_by_dft": {"cubic_cell_side_angstrom": 10.327, "positions_angstrom": {"N": [[3.763, 3.383, 6.042], [0.863, 4.178, 6.154], [6.11, 5.134, 6.423], [3.087, 0.918, 7.425], [3.415, 10.192, 4.68], [1.093, 3.238, 1.392], [6.788, 1.893, 1.224], [1.44, 7.105, 3.565], [9.542, 7.675, 2.623], [3.325, 5.582, 5.062], [1.111, 4.371, 9.142], [9.327, 7.874, 8.035]], "O": [[6.923, 6.2, 9.026], [3.343, 9.417, 2.349], [9.955, 8.914, 0.227], [9.023, 6.19, 5.94], [5.725, 2.022, 7.376], [8.256, 1.741, 6.178], [5.291, 4.364, 1.88], [3.404, 6.05, 2.387], [3.123, 5.9, 7.96], [9.993, 2.254, 3.822], [6.785, 7.788, 6.707], [0.645, 2.077, 7.867], [7.351, 10.221, 7.715], [5.155, 9.73, 6.599], [3.003, 8.497, 6.986], [3.971, 2.364, 0.931], [2.001, 1.286, 10.012], [5.84, 10.042, 2.998], [7.983, 2.041, 8.839], [0.783, 9.942, 8.396], [5.809, 8.563, 9.047], [2.048, 3.452, 3.883], [0.281, 5.796, 0.945], [8.287, 10.028, 1.985], [3.578, 3.306, 8.583], [9.01, 3.68, 0.215], [7.575, 7.883, 0.664], [8.479, 3.908, 4.926], [9.901, 8.521, 5.289], [9.187, 4.182, 7.497], [6.234, 3.61, 9.974], [1.537, 7.657, 9.1], [10.275, 4.844, 3.248], [2.186, 1.332, 2.463], [7.482, 1.557, 3.759], [5.261, 6.823, 0.677], [1.101, 6.888, 6.597], [3.421, 5.041, 0.117], [0.844, 9.813, 3.513], [4.397, 7.778, 4.032]], "Si": [[1.658, 0.944, 8.456], [2.347, 10.317, 3.299], [3.569, 9.911, 6.4], [9.518, 4.632, 5.916], [0.26, 6.288, 2.502], [6.411, 7.375, 10.006], [7.646, 2.796, 10.216], [2.357, 2.077, 1.045], [4.62, 4.861, 5.897], [5.456, 3.007, 0.981], [8.829, 8.612, 1.356], [0.256, 8.35, 3.834], [0.65, 3.347, 3.07], [7.292, 1.479, 7.478], [0.132, 8.57, 9.042], [2.363, 4.118, 5.302], [0.238, 4.275, 0.318], [4.48, 9.328, 3.533], [3.124, 6.728, 3.807], [4.112, 2.339, 7.368], [4.414, 5.595, 1.257], [2.226, 7.266, 7.692], [0.408, 3.65, 7.761], [9.916, 7.504, 6.557], [2.823, 4.681, 9.024], [6.27, 9.054, 7.553], [8.563, 2.299, 4.67], [7.083, 0.683, 2.448]], "Ti": [[7.326, 6.177, 7.259]]}}, "run_times": ["a learned potential's quench at 7 K/ps in LAMMPS, 4 melts to a run, 4 runs (397 to 402 atoms): 3,921 to 4,341 s each on 4 vCPUs (AMD EPYC).", "a learned potential's quench of 6 small cells in LAMMPS (81 atoms): 338 s on 4 vCPUs (AMD EPYC).", "r²SCAN relaxation, 6 runs (81 atoms): 39 to 131 s each on 16 vCPUs (Intel Xeon).", "r²SCAN single point, 6 runs (81 atoms): 5 to 15 s each on 16 vCPUs (AMD EPYC, Intel Xeon).", "HSE06 single point, 6 runs (81 atoms): 22 to 41 s each on 16 vCPUs (Intel Xeon)."]}